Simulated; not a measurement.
{"formula": "Sc4BiP3", "space_group": "P6_3/mmc", "property": "orbital make-up of the electronic states", "method": {"name": "r²SCAN, with Löwdin's projections of the states", "program": "our DFT code", "known_error": "In our tests on 61 crystals, our DFT code and VASP agreed within 0.05 eV on a centre and 1 point on a share nine times in ten, but another choice of orbitals often changes a share by 10 to 60% of itself, and typically moves a centre by 0.1 eV, or by 0.3 for an early metal's d and 0.7 for a metal's p."}, "notes": ["Our DFT code projects the states on free atoms' orbitals, made orthogonal by Löwdin's method, and our own script averages over energy, so counts and shares are approximate.", "A shell's centre is the mean energy of the middle 80% of its filled states, over all its element's atoms, and its marks are the means around their 10% and 90% points. Its count includes its share of the bonds, so a formally empty shell has one too.", "Energies are from the Fermi level, and states are counted down to −17 eV. A shell may have gaps between its marks, so its centre is a mean and needn't be a level. Weight in a distant band can pull a mark far out, and the centre too.", "Densities of states are of both spins, and are converged to about 5%, except beside narrow peaks and in dips. Those at the Fermi level are averaged over about 0.1 eV, so beside a steep edge they take in its tail.", "The rest of the states lies in shells that aren't named, such as most elements' outer s, or in no orbital, as between the atoms. Most metals' empty p shells aren't projected on, so their neighbours' counts and shares take in part of that weight.", "The d shell of Sc is wide enough to take in part of the neighbours' states, so its weight in the filled states and at the Fermi level can be too high.", "These states are calculated without spin–orbit coupling, which would split Bi 6p."], "structure": {"cell": {"a": 3.81, "c": 26.196}, "sites": [["Sc", "4e", 0, 0, 0.1696], ["Sc", "4f", "1/3", "2/3", 0.0567], ["Bi", "2c", "1/3", "2/3", 0.25], ["P", "2a", 0, 0, 0], ["P", "4f", "1/3", "2/3", 0.6167]], "relaxed_in": "r²SCAN", "starting_structure": "a guess, made by putting other elements into another crystal's structure, and relaxing or resizing it with learned potentials"}, "values": {"filled_shells": {"Sc 3d": {"electrons_per_atom": 1.8, "centre_eV": null, "lower_mark_eV": null, "upper_mark_eV": -0.7}, "Bi 6s": {"electrons_per_atom": 1.7, "centre_eV": -10.91, "lower_mark_eV": -11.8, "upper_mark_eV": -9.2}, "Bi 6p": {"electrons_per_atom": 3.8, "centre_eV": -2.45, "lower_mark_eV": -4.3, "upper_mark_eV": -0.6}, "P 3p": {"electrons_per_atom": 4.1, "centre_eV": -3.05, "lower_mark_eV": -4.5, "upper_mark_eV": -1.9}}, "states_at_the_fermi_level_per_eV_per_atom": 0.28, "mean_states_per_eV_per_atom_in_ranges_from_the_fermi_level": {"−1.5 to 0 eV": 0.23, "−0.3 to 0 eV": 0.28, "0 to 0.3 eV": 0.27, "0 to 1.5 eV": 0.44}, "shares_at_the_fermi_level_percent": {"Sc 3d": 64, "Bi 6p": 25, "P 3p": 6, "the rest": 5}, "states_at_the_fermi_level_per_eV_per_atom_of_its_element": {"Sc 3d": 0.35, "Bi 6s": 0.005, "Bi 6p": 0.56, "P 3p": 0.042}}, "ground_state": {"method": "r²SCAN", "program": "our DFT code", "energy_above_hull_meV_per_atom": 0, "magnetic_order": "none"}, "notes_on_the_results": {"notes": ["Part of Sc 3d lies far down, among the s bands, which pull its lower mark down to −7.5 eV, and can pull its centre too, which comes out at −2.67 eV, so neither is given as a value.", "Within 1.5 eV of the Fermi level the density of states, per eV and atom and averaged over about 0.1 eV, is highest (0.69) at +0.90 eV. Within 1.5 eV of the Fermi level it is lowest (0.17) at −0.40 eV."]}, "run_times": {"this_property": ["Our DFT code, r²SCAN single point with density of states (16 atoms, 363 k-points, 1,200-point k-mesh for the density of states): 26 s on 16 vCPUs (AMD EPYC)."]}}